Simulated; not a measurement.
{"series": "Diffusion of Ge along grain boundaries of Mo (bcc)", "what_changes": "the boundary", "about": "These values are gathered from the members' own records, and the series may have further members that aren't given here. A pair of members is compared in the methods that have both. The methods disagree on it if two put it in opposite orders, each by more than any stated margin, and it's otherwise too close to tell if one is within that margin. Signs are counted likewise. A percentage is null where the mean size is within the margin. Agreement between methods doesn't show that they're right.", "quantities": [{"quantity": "activation energy in the easiest direction, in eV", "methods_and_checks": ["r²SCAN forms and saddles in the DFT code, from a learned potential's search, with the other methods as single points on those structures, scaled to their own lattices. They're at 0 K, with one defect in a small periodic cell. Each activation energy counts from the lowest state in its own cell, so a boundary that binds the mover can have a higher one than the crystal and still carry more. H, B, C, N and O were made to travel only as interstitials. This sort missed its lab check, of activation energies in metals. Differences between guests in one metal were off by 0.41 eV, or 148% of their measured size. Differences between metals' self-diffusion were off by 0.50 eV, or 54% of their measured size. Most guests' measurements are of the triple product, which includes segregation, and were compared with the route's top over the guest in the perfect crystal. The median of three of our higher-energy boundaries stood for a polycrystal. Each was taken in its easiest direction, though a real polycrystal needs the harder ones too."], "members": [{"member": "Σ3 (112)[1-10] symmetric tilt boundary", "r²SCAN": 3.77, "PBEsol": 3.68, "RPBE": 3.4}, {"member": "Σ5 (310)[001] symmetric tilt boundary", "r²SCAN": 2.43, "PBEsol": 2.18, "RPBE": 2.14}, {"member": "Σ3 (111)[1-10] symmetric tilt boundary", "r²SCAN": 1.84, "PBEsol": 1.85, "RPBE": 1.68}, {"member": "Σ9 (114)[1-10] symmetric tilt boundary", "r²SCAN": 2.22, "PBEsol": 2.16, "RPBE": 2.01}, {"member": "Σ5 (210)[001] symmetric tilt boundary", "note": "For Ge as an interstitial, or on a site beside an interstitial Mo atom, at the boundary: in this narrow cell it can travel through its periodic image, by a closed row of displaced atoms or by leaving a part of itself behind, which is no lone defect's route. Such forms, and the hops whose proposed paths do so, were set aside. ", "r²SCAN": 2.36, "PBEsol": 2.4, "RPBE": 2.21}], "agreement": {"margin": 0.05, "all methods": {"on_each_member's_sign": {"agree": 5, "disagree": 0}, "on_each_pair's_order": {"agree": 8, "disagree": 1, "too_close_to_tell": 1}}, "PBEsol against r²SCAN": {"on_each_member's_sign": {"agree": 5, "disagree": 0}, "on_each_pair's_order": {"agree": 8, "disagree": 1, "too_close_to_tell": 1}, "mean_difference": -0.07, "mean_absolute_difference_as_percent_of_the_mean_size": 3.6, "mean_absolute_difference_in_changes_between_members_as_percent_of_their_mean_size": 16.7}, "RPBE against r²SCAN": {"on_each_member's_sign": {"agree": 5, "disagree": 0}, "on_each_pair's_order": {"agree": 9, "disagree": 1}, "mean_difference": -0.236, "mean_absolute_difference_as_percent_of_the_mean_size": 9.4, "mean_absolute_difference_in_changes_between_members_as_percent_of_their_mean_size": 14.0}}}, {"quantity": "segregation energy of the lowest state, in eV (negative where it's bound)", "methods_and_checks": ["r²SCAN forms and saddles in the DFT code, from a learned potential's search, with the other methods as single points on those structures, scaled to their own lattices. They're at 0 K, with one defect in a small periodic cell. Each activation energy counts from the lowest state in its own cell, so a boundary that binds the mover can have a higher one than the crystal and still carry more. H, B, C, N and O were made to travel only as interstitials. This sort missed its lab check, of activation energies in metals. Differences between guests in one metal were off by 0.41 eV, or 148% of their measured size. Differences between metals' self-diffusion were off by 0.50 eV, or 54% of their measured size. Most guests' measurements are of the triple product, which includes segregation, and were compared with the route's top over the guest in the perfect crystal. The median of three of our higher-energy boundaries stood for a polycrystal. Each was taken in its easiest direction, though a real polycrystal needs the harder ones too."], "members": [{"member": "Σ3 (112)[1-10] symmetric tilt boundary", "r²SCAN": -0.26, "PBEsol": -0.22, "RPBE": -0.24}, {"member": "Σ5 (310)[001] symmetric tilt boundary", "r²SCAN": -0.63, "PBEsol": -0.54, "RPBE": -0.56}, {"member": "Σ3 (111)[1-10] symmetric tilt boundary", "r²SCAN": -0.9, "PBEsol": -0.74, "RPBE": -0.76}, {"member": "Σ9 (114)[1-10] symmetric tilt boundary", "r²SCAN": -1.18, "PBEsol": -1.07, "RPBE": -1.02}, {"member": "Σ5 (210)[001] symmetric tilt boundary", "note": "For Ge as an interstitial, or on a site beside an interstitial Mo atom, at the boundary: in this narrow cell it can travel through its periodic image, by a closed row of displaced atoms or by leaving a part of itself behind, which is no lone defect's route. Such forms, and the hops whose proposed paths do so, were set aside. ", "r²SCAN": -1.1, "PBEsol": -0.99, "RPBE": -1.01}], "agreement": {"margin": 0.05, "all methods": {"on_each_member's_sign": {"agree": 5, "disagree": 0}, "on_each_pair's_order": {"agree": 9, "disagree": 0, "too_close_to_tell": 1}}, "PBEsol against r²SCAN": {"on_each_member's_sign": {"agree": 5, "disagree": 0}, "on_each_pair's_order": {"agree": 10, "disagree": 0}, "mean_difference": 0.102, "mean_absolute_difference_as_percent_of_the_mean_size": 12.5, "mean_absolute_difference_in_changes_between_members_as_percent_of_their_mean_size": 11.3}, "RPBE against r²SCAN": {"on_each_member's_sign": {"agree": 5, "disagree": 0}, "on_each_pair's_order": {"agree": 9, "disagree": 0, "too_close_to_tell": 1}, "mean_difference": 0.096, "mean_absolute_difference_as_percent_of_the_mean_size": 11.8, "mean_absolute_difference_in_changes_between_members_as_percent_of_their_mean_size": 15.2}}}, {"quantity": "activation energy in the easiest direction less the perfect crystal's, in eV", "methods_and_checks": ["r²SCAN forms and saddles in the DFT code, from a learned potential's search, with the other methods as single points on those structures, scaled to their own lattices. They're at 0 K, with one defect in a small periodic cell. Each activation energy counts from the lowest state in its own cell, so a boundary that binds the mover can have a higher one than the crystal and still carry more. H, B, C, N and O were made to travel only as interstitials. This sort missed its lab check, of activation energies in metals. Differences between guests in one metal were off by 0.41 eV, or 148% of their measured size. Differences between metals' self-diffusion were off by 0.50 eV, or 54% of their measured size. Most guests' measurements are of the triple product, which includes segregation, and were compared with the route's top over the guest in the perfect crystal. The median of three of our higher-energy boundaries stood for a polycrystal. Each was taken in its easiest direction, though a real polycrystal needs the harder ones too."], "members": [{"member": "Σ3 (112)[1-10] symmetric tilt boundary", "r²SCAN": -0.43, "PBEsol": -0.35, "RPBE": -0.36}, {"member": "Σ5 (310)[001] symmetric tilt boundary", "r²SCAN": -1.77, "PBEsol": -1.86, "RPBE": -1.62}, {"member": "Σ3 (111)[1-10] symmetric tilt boundary", "r²SCAN": -2.37, "PBEsol": -2.18, "RPBE": -2.07}, {"member": "Σ9 (114)[1-10] symmetric tilt boundary", "r²SCAN": -1.98, "PBEsol": -1.87, "RPBE": -1.75}, {"member": "Σ5 (210)[001] symmetric tilt boundary", "note": "For Ge as an interstitial, or on a site beside an interstitial Mo atom, at the boundary: in this narrow cell it can travel through its periodic image, by a closed row of displaced atoms or by leaving a part of itself behind, which is no lone defect's route. Such forms, and the hops whose proposed paths do so, were set aside. ", "r²SCAN": -1.85, "PBEsol": -1.64, "RPBE": -1.54}], "agreement": {"margin": 0.05, "all methods": {"on_each_member's_sign": {"agree": 5, "disagree": 0}, "on_each_pair's_order": {"agree": 8, "disagree": 1, "too_close_to_tell": 1}}, "PBEsol against r²SCAN": {"on_each_member's_sign": {"agree": 5, "disagree": 0}, "on_each_pair's_order": {"agree": 8, "disagree": 1, "too_close_to_tell": 1}, "mean_difference": 0.1, "mean_absolute_difference_as_percent_of_the_mean_size": 8.1, "mean_absolute_difference_in_changes_between_members_as_percent_of_their_mean_size": 17.4}, "RPBE against r²SCAN": {"on_each_member's_sign": {"agree": 5, "disagree": 0}, "on_each_pair's_order": {"agree": 9, "disagree": 1}, "mean_difference": 0.212, "mean_absolute_difference_as_percent_of_the_mean_size": 12.6, "mean_absolute_difference_in_changes_between_members_as_percent_of_their_mean_size": 15.4}}}, {"quantity": "activation energy of that mover's dilute flux in the easiest direction less the perfect crystal's, in eV (with the segregation energy counted)", "methods_and_checks": ["r²SCAN forms and saddles in the DFT code, from a learned potential's search, with the other methods as single points on those structures, scaled to their own lattices. They're at 0 K, with one defect in a small periodic cell. Each activation energy counts from the lowest state in its own cell, so a boundary that binds the mover can have a higher one than the crystal and still carry more. H, B, C, N and O were made to travel only as interstitials. This sort missed its lab check, of activation energies in metals. Differences between guests in one metal were off by 0.41 eV, or 148% of their measured size. Differences between metals' self-diffusion were off by 0.50 eV, or 54% of their measured size. Most guests' measurements are of the triple product, which includes segregation, and were compared with the route's top over the guest in the perfect crystal. The median of three of our higher-energy boundaries stood for a polycrystal. Each was taken in its easiest direction, though a real polycrystal needs the harder ones too."], "members": [{"member": "Σ3 (112)[1-10] symmetric tilt boundary", "r²SCAN": -0.69, "PBEsol": -0.57, "RPBE": -0.59}, {"member": "Σ5 (310)[001] symmetric tilt boundary", "r²SCAN": -2.39, "PBEsol": -2.4, "RPBE": -2.18}, {"member": "Σ3 (111)[1-10] symmetric tilt boundary", "r²SCAN": -3.27, "PBEsol": -2.92, "RPBE": -2.84}, {"member": "Σ9 (114)[1-10] symmetric tilt boundary", "r²SCAN": -3.16, "PBEsol": -2.94, "RPBE": -2.76}, {"member": "Σ5 (210)[001] symmetric tilt boundary", "note": "For Ge as an interstitial, or on a site beside an interstitial Mo atom, at the boundary: in this narrow cell it can travel through its periodic image, by a closed row of displaced atoms or by leaving a part of itself behind, which is no lone defect's route. Such forms, and the hops whose proposed paths do so, were set aside. ", "r²SCAN": -2.95, "PBEsol": -2.63, "RPBE": -2.56}], "agreement": {"margin": 0.05, "all methods": {"on_each_member's_sign": {"agree": 5, "disagree": 0}, "on_each_pair's_order": {"agree": 9, "disagree": 0, "too_close_to_tell": 1}}, "PBEsol against r²SCAN": {"on_each_member's_sign": {"agree": 5, "disagree": 0}, "on_each_pair's_order": {"agree": 9, "disagree": 0, "too_close_to_tell": 1}, "mean_difference": 0.2, "mean_absolute_difference_as_percent_of_the_mean_size": 8.2, "mean_absolute_difference_in_changes_between_members_as_percent_of_their_mean_size": 15.5}, "RPBE against r²SCAN": {"on_each_member's_sign": {"agree": 5, "disagree": 0}, "on_each_pair's_order": {"agree": 10, "disagree": 0}, "mean_difference": 0.306, "mean_absolute_difference_as_percent_of_the_mean_size": 12.3, "mean_absolute_difference_in_changes_between_members_as_percent_of_their_mean_size": 14.3}}}]}